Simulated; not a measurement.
{"formula": "Bi7O4(PO4)4", "space_group": "P-1", "property": "Bader charges", "method": {"name": "r²SCAN, with Bader's analysis of the density", "program": "our DFT code", "known_error": "In our tests on over 100 crystals, our DFT code's and VASP's mean charges of an element differed by 0.01 e in the median, and by about 0.3 e at most, in perchlorates, where our DFT code's match a calculation with all the electrons."}, "notes": ["Sites are numbered by element in the order of the structure's list, and are given only where an element's atoms differ by 0.05 e or more.", "A Bader charge is not an oxidation state: in a salt it's usually smaller, and in an alloy it also counts how the atoms share the space.", "Our own script averages the atoms' charges, and gives any maximum of the density on a bond between two like atoms of a non-metal or metalloid to those atoms.", "The values leave out spin–orbit coupling.", "The remaining notes are on the crystal's structure and ground state.", "The ground state's band edges weren't searched for again with spin–orbit coupling, so its gap with that may be too wide. The ground state's two gaps alone don't show whether spin–orbit coupling has inverted the bands.", "With spin–orbit coupling a gap in r²SCAN is usually too narrow, unless the bands are inverted, so it needn't be nearer the real one than the gap without.", "r²SCAN can choose the wrong magnetic order, or give one to a crystal that really has none."], "caution": "The crystal's structure or ground state is in some doubt; see the notes after the results.", "values": {"mean_charges_e": {"Bi": 1.98, "P": 3.86, "O": -1.46}, "charges_of_unlike_sites_e": {"Bi1": 2.09, "Bi2": 1.77, "Bi3": 2.03, "Bi4": 2.07, "O1": -1.53, "O2": -1.52, "O3": -1.52, "O4": -1.51, "O5": -1.53, "O6": -1.23, "O7": -1.52, "O8": -1.52, "O9": -1.23, "O10": -1.53}, "mean_basin_volumes_Å3": {"Bi": 18.5, "P": 2.8, "O": 14.3}}, "structure": {"cell": {"a": 6.948, "b": 7.644, "c": 9.188, "alpha": 106.5, "beta": 95.97, "gamma": 110.35}, "sites": [["Bi", "1a", 0, 0, 0], ["Bi", "2i", 0.1708, 0.6944, 0.66], ["Bi", "2i", 0.3424, 0.1351, 0.5078], ["Bi", "2i", 0.4443, 0.8019, 0.087], ["P", "2i", 0.0525, 0.271, 0.7526], ["P", "2i", 0.3504, 0.3968, 0.2557], ["O", "2i", 0.0663, 0.8109, 0.4208], ["O", "2i", 0.0951, 0.817, 0.1486], ["O", "2i", 0.1369, 0.2504, 0.2711], ["O", "2i", 0.1373, 0.4995, 0.8144], ["O", "2i", 0.2318, 0.1952, 0.7559], ["O", "2i", 0.302, 0.9261, 0.9194], ["O", "2i", 0.3471, 0.321, 0.0809], ["O", "2i", 0.3599, 0.6089, 0.3104], ["O", "2i", 0.463, 0.986, 0.6422], ["O", "2i", 0.4677, 0.6168, 0.6438]], "relaxed_in": "r²SCAN", "starting_structure": "a guess, made by putting other elements into another crystal's structure, and relaxing or resizing it with learned potentials"}, "ground_state": {"method": "r²SCAN", "program": "our DFT code", "energy_above_hull_meV_per_atom": 20, "magnetic_order": "antiferromagnetic"}, "notes_on_the_results": {"notes": ["The remaining notes are on the crystal's structure and ground state.", "Each spin is spread over several atoms or lies between them. The spin density's absolute value adds up to 1.08 μB per formula unit, and the moments within atomic spheres, without their signs, to 0.38. The state that counts as parallel spins has a net moment of 1.00 μB per formula unit.", "Where a spin is spread over several atoms, as here, the gap in r²SCAN was typically about half of HSE06's in our tests.", "Another opposed order of its spins, which wasn't relaxed, may lie as low, and would have somewhat different moments and bands."]}, "run_times": {"this_property": ["Our DFT code, r²SCAN single point with Bader charges (62 atoms, 50 k-points, spin-polarised): 5.0 min on 16 vCPUs (Intel Xeon)."]}}